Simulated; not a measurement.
{"series": "Adsorption of the disubstituted silanes, SiH2X2, on TiN(111), with a full layer of NH in the places of the next N", "what_changes": "the group X", "about": "These values are gathered from the members' own records, and the series may have further members that aren't given here. A pair of members is compared in the methods that have both. The methods disagree on it if two put it in opposite orders, each by more than any stated margin, and it's otherwise too close to tell if one is within that margin. Signs are counted likewise. A percentage is null where the mean size is within the margin. Agreement between methods doesn't show that they're right.", "quantities": [{"quantity": "adsorption energy, in eV", "methods_and_checks": ["Plane-wave PAW DFT, with one adsorbate in a periodic slab's cell. A learned potential proposed the poses, r²SCAN+rVV10 relaxed the best, and the other functionals took its lowest structure, which they relaxed again on metals and left as it was elsewhere, so another form may be lower in them. Each value is for the lowest structure found in which the adsorbate stays whole, counted from the clean slab and the free adsorbate, and is negative for binding. A member that reacted in every start, or in effect in its lowest structure, is missing. Reactions weren't searched for and no barrier was calculated, so a member with no remark on a lower product may be only metastable too. Members can also differ in their cell, as each one's coverage shows, and unlike surfaces in their slab's thickness and in how fully they're ended."], "members": [{"member": "SiH2Cl2", "note": "1.1 per nm²; no bond to the surface; its class is unchecked against measurements", "r²SCAN+rVV10": -0.35, "rev-vdW-DF2": -0.31, "vdW-DF2": -0.34}, {"member": "SiH2I2", "note": "1.1 per nm²; no bond to the surface; the search also met a lower product of a reaction, at -0.99 eV in r²SCAN+rVV10; its class is unchecked against measurements", "r²SCAN+rVV10": -0.47, "rev-vdW-DF2": -0.43, "vdW-DF2": -0.46}, {"member": "SiH2(NMe2)2", "note": "1.1 per nm²; hydrogen-bonded; its class is unchecked against measurements", "r²SCAN+rVV10": -0.53, "rev-vdW-DF2": -0.47, "vdW-DF2": -0.5}, {"member": "SiH2(NEt2)2", "note": "0.7 per nm²; no bond to the surface; its class is unchecked against measurements", "r²SCAN+rVV10": -0.78, "rev-vdW-DF2": -0.66, "vdW-DF2": -0.69}, {"member": "SiH2(NHtBu)2", "note": "0.7 per nm²; no bond to the surface; its class is unchecked against measurements", "r²SCAN+rVV10": -0.87, "rev-vdW-DF2": -0.75, "vdW-DF2": -0.75}], "agreement": {"margin": 0.05, "all methods": {"on_each_member's_sign": {"agree": 5, "disagree": 0}, "on_each_pair's_order": {"agree": 9, "disagree": 0, "too_close_to_tell": 1}}, "rev-vdW-DF2 against r²SCAN+rVV10": {"on_each_member's_sign": {"agree": 5, "disagree": 0}, "on_each_pair's_order": {"agree": 9, "disagree": 0, "too_close_to_tell": 1}, "mean_difference": 0.076, "mean_absolute_difference_as_percent_of_the_mean_size": 12.7, "mean_absolute_difference_in_changes_between_members_as_percent_of_their_mean_size": 17.8}, "vdW-DF2 against r²SCAN+rVV10": {"on_each_member's_sign": {"agree": 5, "disagree": 0}, "on_each_pair's_order": {"agree": 9, "disagree": 0, "too_close_to_tell": 1}, "mean_difference": 0.052, "mean_absolute_difference_as_percent_of_the_mean_size": 8.7, "mean_absolute_difference_in_changes_between_members_as_percent_of_their_mean_size": 22.2}}}]}